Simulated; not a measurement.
{"property": "local vibrational modes of a defect", "host": "orthorhombic Si₂N₂O", "formula": "Si2N2O", "defect": "P on a site of Si paired with an interstitial H", "symbol": "P_Si–H_i", "charge": "-2", "space_group_of_the_host": "Cmc2_1", "series": ["Local modes of an interstitial H paired with another defect, in orthorhombic Si₂N₂O", "Local modes of P_Si–H_i in orthorhombic Si₂N₂O, by charge", "Local modes of P_Si–H_i(-2) across hosts"], "method": "Every value is calculated by DFT, and not measured, in the plane-wave PAW program VASP 6.6.1, and is in the meta-GGA r²SCAN unless it's under another method's name. The cell has 160 sites, on the lattice of r²SCAN in our DFT code, with one mean-value k-point, a cutoff of 500 eV and the PAW files H_GW, N_GW_new, O_GW_new, P_GW and Si. Its charge has a uniform background, and its forces no correction for that. Each run began with a rough one in PBEsol, from neutral atoms, whose mismatch in charge can set off a BRMIX warning there. The form and spin that it starts from were the lowest at this charge in HSE06, in a search of many sites, shapes and spins in our DFT code, on an earlier build, in which this charge is stable for some Fermi levels. That leaves out states whose carrier spreads into the host's bands. Such a search misses a lower form in about 4% of cases. r²SCAN relaxed that start, and moved the light atom (H#1) by ±0.02 Å along three axes. The other force constants began as the perfect supercell's in r²SCAN, with guessed springs for new bonds. Those that a local mode needs were then calculated, by further moves along it, until at least 95% of it lay along calculated moves. That analysis is by our own code. To compare methods, the GGAs PBEsol and RPBE were each set to relax the defect in that cell, and to move it there along the highest of those modes, up to three (only the highest of a degenerate set), allowing for a small change in their shape. All keep that one lattice. Each method's own would change its values. A stretch's anharmonic levels solve Schrödinger's equation on r²SCAN's curve along that mode alone. That leaves out its coupling to bends, rotation and the neighbours' own motion, which matters most for H between two atoms or in a strong hydrogen bond. There is no dispersion term, spin–orbit coupling, temperature or zero-point expansion of the lattice.", "lab_check": "For modes of H, r²SCAN passed a check against 43 measured lines, mostly stretches, in Si, Ge, III–V and II–VI compounds and oxides. Taking the anharmonic fundamental where one is given, it was 3.3% off on average and 12% at worst, and its changes between defects in one host were 15% off, with the right sign in all 61 that were over 3%. Ten of those stretches have only a harmonic value, which was 5% too high on average. With the same anharmonic shifts, HSE06 was about 4% off (mostly too high), PBEsol 6% (mostly too low) and RPBE 3%. Over both H and heavier atoms, 45 isotope shifts were 4.6% off. Most of the measured lines were read in abstracts, reviews and tables, and no mode in a gap of the host's bands was among them.", "known_error": "Most defects' modes in such crystals differ by under 3% between this cell and a smaller one. But among those for which the smaller was given up, as here, they differed by up to 15%, and no cell larger than this one was tried. Harder PAW files at 950 eV changed 115 defects' modes by 0.5% on average and 7% at most. Moving every atom changed three defects' by at most 0.2%. A mode near a band's edge can count as local in one cell and not in another, and one can be missed if it's weakly localised, above all in a gap, or if it lies mostly on a displaced neighbour. Under 1,000 cm⁻¹ HSE06's values, which come from its forces, are now and then rough. ", "definitions": "A local mode here lies outside the perfect crystal's phonon bands (over 1% above their top, or in a gap and 2.5% clear of them), and has at least 30% of its kinetic energy on the light atoms and their neighbours. The defect's other atoms may have modes of their own, which are given apart, and only where they were calculated and lie over 2% above the bands. The point group is that of the atoms within about 3 Å of the defect, to 0.05 Å. Modes that it makes degenerate are given as one, at their mean, since the cell's shape and its k-points can split them, and can lower the point group too. Wavenumbers are harmonic unless they're called anharmonic, and are for each element's commonest isotope. Whether a mode shows in infrared absorption or Raman scattering isn't calculated. A light atom's force constants and own wavenumbers are with every other atom held, along its three principal axes, and aren't lines of a spectrum. Its quartiles are those of the wavenumbers among which its kinetic energy along that axis is shared once all atoms move. Inside the host's bands these are rough, since they rest mostly on the perfect crystal's force constants, and are no sharp lines. A small v is a vacancy.", "notes": ["A smaller cell, of 80 sites, was tried first and given up. A light atom's bond came out 1.6% off the search's.", "In a cell of 80 sites with one k-point the highest compared wavenumber moved by -9%, so the methods aren't compared there, and HSE06 wasn't run.", "Its values may then still depend on the cell's size and the k-points."], "structure_in_r²SCAN": {"shape": "One P lies between the sites, with 2 N at 1.78 to 1.82 Å and 1 Si at 2.28 Å. One H lies between the sites, with 1 N at 1.07 Å. A 4-fold site of Si is empty, 2.05 Å from the P and 1.12 Å from the H. Those two atoms are 2.92 Å apart.", "point_group": "C1", "atoms_Å": {"H#1": "0.000 0.000 0.000", "N#2": "0.623 0.255 -0.832", "P#3": "2.382 0.416 1.635", "O#4": "-1.109 -0.274 1.193"}, "largest_force_left_eV/Å": 0.007}, "electrons_in_r²SCAN": {"net_spin_μB": 0, "least_gap_within_one_spin_at_the_k_point_eV": 3.29, "energies_of_other_net_spins_above_it_unrelaxed_eV": {"2 μB": 3.1}}, "top_of_the_host's_phonon_bands_in_r²SCAN": "1209 cm⁻¹, from the force constants of a perfect cell of 160 sites. Those lack the long-range field of the longest longitudinal optical waves, which may lie higher, or in a gap. Without that field a gap among the optical bands can also close, and a mode in it then isn't listed.", "local_modes": [{"r²SCAN_wavenumber_cm⁻¹": 2557, "degeneracy": 1, "lies": "112% above the host's phonon bands", "motion": "It mainly stretches N#2–H#1.", "shares_of_its_kinetic_energy": {"H#1": 0.91, "N#2": 0.08}, "moves_for_a_longest_of_1": {"H#1": "-0.54 -0.28 0.80", "N#2": "0.05 0.02 -0.06"}, "changes_of_bonds_with_those_moves": {"H#1–N#2": 1.08}, "isotopes_in_r²SCAN": [{"change": "D in place of H at H#1", "wavenumber_cm⁻¹": 1892, "shift_cm⁻¹": -665.2, "ratio_of_H's_to_D's": 1.352}, {"change": "¹⁵N in place of ¹⁴N at N#2", "wavenumber_cm⁻¹": 2550, "shift_cm⁻¹": -7.0}], "anharmonic_in_r²SCAN": {"fundamental_cm⁻¹": "not given, as the stretch pulls on the neighbours too hard for one coordinate to describe it, which makes its harmonic value rough too", "change_in_N#2–H#1_in_Å_and_energy_in_eV": ["-0.300 2.574", "-0.150 0.405", "0.000 0.000", "0.150 0.158", "0.300 0.371", "0.450 0.449", "0.600 0.401", "0.750 0.432"], "notes": ["The curve turns down again within its points, towards a second well."]}, "by_method_cm⁻¹": {"r²SCAN": 2557, "PBEsol": 1881, "RPBE": 2424}, "methods'_range_as_%_of_their_mean": 29.5}, {"r²SCAN_wavenumber_cm⁻¹": 1365, "degeneracy": 1, "lies": "13% above the host's phonon bands", "motion": "H#1 moves across its bond to N#2: a bend, or wag.", "shares_of_its_kinetic_energy": {"H#1": 0.83, "N#2": 0.14}, "moves_for_a_longest_of_1": {"H#1": "-0.46 0.89 -0.02", "N#2": "0.05 -0.10 -0.01"}, "isotopes_in_r²SCAN": [{"change": "D in place of H at H#1", "no_value": "It then mixes with other modes, or no longer counts as local."}, {"change": "¹⁵N in place of ¹⁴N at N#2", "wavenumber_cm⁻¹": 1359, "shift_cm⁻¹": -6.0}], "by_method_cm⁻¹": {"r²SCAN": 1365, "PBEsol": 1347, "RPBE": 1349}, "methods'_range_as_%_of_their_mean": 1.3}], "light_atoms_in_r²SCAN": [{"atom": "H#1", "neighbours_Å": {"N#2": 1.07}, "nearest_N_O_or_F_that_it_faces": "O#4, at 1.65 Å from it and 2.72 Å from N#2, with an angle of 173° at the H", "principal_axes": [{"axis": "-0.53 -0.29 0.80", "force_constant_eV/Å²": 22.2, "own_wavenumber_cm⁻¹": 2449, "quartiles_cm⁻¹": [2560, 2560, 2560]}, {"axis": "-0.48 0.88 0.00", "force_constant_eV/Å²": 6.33, "own_wavenumber_cm⁻¹": 1307, "quartiles_cm⁻¹": [1360, 1360, 1360]}, {"axis": "-0.70 -0.38 -0.61", "force_constant_eV/Å²": 3.26, "own_wavenumber_cm⁻¹": 937, "quartiles_cm⁻¹": [940, 950, 970]}], "harmonic_zero_point_energy_saved_by_D_meV": 83}], "bonds_by_method_Å": {"H#1–N#2": {"r²SCAN": 1.07, "PBEsol": 1.129, "RPBE": 1.081}, "H#1···O#4": {"r²SCAN": 1.651, "PBEsol": 1.483, "RPBE": 1.625}}, "host_crystal": {"primitive_cell_Å": ["0.0000 0.0000 4.8559", "4.4423 2.7505 0.0000", "-4.4423 2.7505 0.0000"], "supercell_matrices": {"160 sites": [[-2, 2, 1], [-2, -2, -1], [0, -2, 1]]}}, "run_times": ["r²SCAN relaxation, force constants and local modes, in VASP, in the small cell (81 atoms): 2,851 s on 16 vCPUs (AMD EPYC).", "r²SCAN relaxation, force constants and local modes, in VASP, in the main cell (161 atoms): 5,718 s on 16 vCPUs (Intel Xeon).", "r²SCAN relaxation and displacements, in VASP, in the small cell (81 atoms): 1,200 s on 16 vCPUs (AMD EPYC).", "PBEsol relaxation and displacements, in VASP, in the main cell (161 atoms): 2,530 s on 16 vCPUs (AMD EPYC).", "RPBE relaxation and displacements, in VASP, in the main cell (161 atoms): 2,086 s on 16 vCPUs (AMD EPYC).", "r²SCAN single point at another spin, in VASP, in the main cell (161 atoms): 237 s on 32 vCPUs (AMD EPYC)."]}